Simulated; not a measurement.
{"material": "Cmc2₁ BaMgF₄(010) on I4₁/amd CaCrO₄(101)", "family": "junctions of semiconductors and insulators", "design": {"substrate": "CaCrO4", "film": "BaMgF4", "fit": 1}, "method": "One abrupt interface between two stoichiometric slabs in vacuum, at 0 K, with the film strained to the substrate. Indices are on the axes of each space group's standard setting. Each crystal was relaxed beforehand in r²SCAN+rVV10 in VASP. The learned potential PET-MAD ranked its faces and endings, and with D3 chose the arrangement, and but for magnetic metals and some other magnets set the film's thinning and inner displacements and each slab's far face, which DFT holds as they are. r²SCAN+rVV10 in our DFT code (PAW, 480 eV, dipole correction) relaxed up to 6 Å on each side of the interface, and the same atoms of each slab alone, for up to three pairs of endings. The values are those of the pair with the highest work of separation less the cost of its two cuts, which is the potential's less what the bare slabs gain in DFT. Band edges are those of the unstrained bulk crystals in HSE06, plus any spin–orbit shift from r²SCAN in VASP, lined up by the atoms' potentials in each slab's middle, and followed to the interface along any field there.", "check_against_measurements": {"summary": "The valence offsets were compared with published measurements on 103 pairs, whatever face was measured, and the conduction offsets on 40, many of them derived from measured gaps. They were 0.91 and 0.93 eV off (root mean square). Half of the valence offsets were within 0.38 eV, but 19 missed by over 1 eV, and the worst by 3.9 eV. Sorted afterwards, those with a face that is said to be made neutral by a partly filled plane, or with a warning of a field, did no better than predicting no change, and those with a gap of over 6 eV were about 1.2 eV off. The work and the dipole are unchecked. About a fifth of the library was added after this comparison: most of its magnets, ordered alloys and semimetals, every crystal of over 24 atoms, and those with Pr, Nd or a noble gas.", "properties": {"valence offset": {"bar": "missed, with a mean error in a change of 0.92 eV, against a bar of 0.35 and 1.76 for predicting no change", "least_change_taken_as_resolved": "0.95 eV"}, "conduction offset": {"bar": "missed, with a mean error in a change of 0.70 eV, against a bar of 0.35 and 1.42 for predicting no change", "least_change_taken_as_resolved": "0.95 eV"}}}, "known_limit": "Our DFT code often warns that a k-mesh, which is shifted off Γ, lacks the crystal's symmetry. For 107 bulk crystals with that warning, the HSE06 gaps were within 0.1 eV of VASP's. Its effect on the slabs is untested.", "warnings": ["Nothing tests how far the two crystals would react in time, or whether this interface could be grown. Other faces, endings or oxygen contents can give very different values."], "substrate": {"formula": "CaCrO4", "space_group": "I4_1/amd", "lattice_lengths_A": [7.217, 7.217, 6.256], "face": "(101)", "cells_in_the_ending": 1, "outer_planes_before_relaxing": "Ca, O₂ at 0.4 Å, O at 0.7 Å, CrO at 1.1 Å", "on_the_relaxed_bare_face": "each element's outermost atom lies at a depth of 0.0 Å for O, 0.0 Å for Ca and 0.7 Å for Cr", "hse06_gap_eV": 3.56, "r2scan_rvv10_gap_without_spin_orbit_coupling_eV": 2.47, "spin_orbit_coupling_included": false, "bare_ionisation_energy_eV": 6.81, "bare_electron_affinity_eV": 3.25}, "film": {"formula": "BaMgF4", "space_group": "Cmc2_1", "lattice_lengths_A": [4.108, 14.245, 5.765], "face": "(010)", "cells_in_the_ending": 1, "outer_planes_before_relaxing": "F, F at 0.4 Å, Ba at 0.7 Å, MgF at 1.6 Å", "on_the_relaxed_bare_face": "each element's outermost atom lies at a depth of 0.0 Å for F, 0.9 Å for Ba and 1.4 Å for Mg", "note": "The lattice lengths are the unstrained crystal's, and the bare levels the strained film's.", "hse06_gap_eV": 9.46, "r2scan_rvv10_gap_without_spin_orbit_coupling_eV": 8.11, "spin_orbit_coupling_included": true, "bare_ionisation_energy_eV": 10.24, "bare_electron_affinity_eV": 0.78}, "fit": "3 cells of BaMgF₄(010) on 2 of CaCrO₄(101), with [10-1] along [010], in 68.9 Å² and 204 atoms; the film is strained by +2.0% and −4.9% in the plane and +1.2% along its normal", "values": {"valence_offset_eV": -2.06, "conduction_offset_eV": 3.84, "work_of_separation_J_per_m2": 0.86, "shortest_distance_across_A": 2.21, "interface_dipole_eV": 1.37, "alignment": "straddling (type I), with the lower conduction edge in CaCrO₄ and the higher valence edge in CaCrO₄"}, "standard_errors": {}, "definitions": {"valence_offset_eV": "The film's valence edge less the substrate's.", "conduction_offset_eV": "The film's conduction edge less the substrate's.", "work_of_separation_J_per_m2": "The energy to part the interface into two relaxed slabs, with the film still strained.", "shortest_distance_across_A": "The shortest distance between an atom of the substrate and one of the film.", "interface_dipole_eV": "How far joining raises the film's levels against the substrate's, from where a common vacuum level puts them."}, "search": ["the learned potential PET-MAD, with D3's dispersion, relaxed 32 placings of 2 pairs of endings, and has a work of separation of 0.84 J/m² for this one", "CaCrO₄ ends, before relaxing and in one cell of its face, in Ca, O₂ at 0.4 Å, O at 0.7 Å, CrO at 1.1 Å", "BaMgF₄ ends, before relaxing and in one cell of its face, in F, F at 0.4 Å, Ba at 0.7 Å, MgF at 1.6 Å"], "other_endings": ["in the same DFT with CaCrO₄ ending in O, CrO at 1.7 Å, O₂ at 2.4 Å, Ca at 2.8 Å, which ranks 0.74 J/m² behind: valence offset +0.08 eV, conduction offset +5.98 eV, dipole +0.59 eV and work of separation 0.19 J/m², with a bare ionisation energy of 9.73 eV for CaCrO₄ and F–O nearest across (its joined cell's furthest atom, of O, moved 0.60 Å)"], "bonding": "shortest distance across 2.21 Å (F–Ca, the film's atom first); contacts within 1.17 times their covalent radii and 0.7 Å of both atoms' shortest: F–Ca 5.8 per nm² at 2.21–2.50 Å, Ba–O 7.3 per nm² at 2.64–3.28 Å, Ba–Cr 1.5 per nm² at 3.42 Å", "structure": {"cell_A": [[-4.351, 5.758, 0.0], [-7.62, -5.758, 0.0], [0.0, 0.0, 53.76]], "symbols": "Ca O O O O Cr Cr O O O O Ca Ca O O O O Cr Cr O O O O Ca Ca O O O O Cr Cr O O O O Ca Ca O O O O Cr Cr O O O O Ca Ca O O O O Cr Cr O O O O Ca Ca O O O O Cr Cr O O O O Ca Ca O O O O Cr Cr O O O O Ca Ca O O O O Cr Cr O O O O Ca F F Ba Mg F F F F Mg Ba F F F F Ba Mg F F F F Mg Ba F F F F Ba Mg F F F F Mg Ba F F F F Ba Mg F F F F Mg Ba F F F F Ba Mg F F F F Mg Ba F F F F Ba Mg F F F F Mg Ba F F F F Ba Mg F F F F Mg Ba F F F F Ba Mg F F F F Mg Ba F F F F Ba Mg F F F F Mg Ba F F", "substrate_atoms": 96, "positions_from_the_learned_potential_A": [[-5.15, 0.63, 7.31], [-8.47, -3.54, 7.28], [-10.09, -1.42, 7.28], [-7.01, -0.76, 7.8], [-3.44, 1.91, 7.95], [-9.74, -2.83, 8.02], [-6.8, -0.61, 9.4], [-5.47, 0.39, 9.53], [-9.48, -2.63, 9.63], [-2.13, 0.03, 10.12], [-4.91, 3.7, 10.11], [-3.76, 1.68, 10.5], [-8.45, -1.86, 11.68], [-10.1, -0.23, 12.11], [-7.33, -3.9, 12.11], [-2.7, 2.48, 12.43], [-6.75, -0.58, 12.78], [-5.43, 0.42, 12.87], [-2.44, 2.68, 14.05], [-8.74, -2.08, 14.15], [-5.17, 0.62, 14.49], [-3.76, 3.33, 14.82], [-2.18, 1.24, 14.82], [-7.07, -0.82, 15.24], [-4.07, 1.44, 16.42], [-7.39, -2.7, 16.84], [-8.96, -0.61, 16.84], [-5.97, 0.01, 17.16], [-2.4, 2.71, 17.5], [-8.7, -2.05, 17.6], [-5.71, 0.21, 18.78], [-4.39, 1.2, 18.88], [-8.44, -1.85, 19.22], [-1.04, 0.86, 19.54], [-3.81, 4.52, 19.54], [-2.69, 2.47, 19.97], [-7.36, -0.95, 21.16], [-2.93, 0.57, 21.61], [-4.59, 2.58, 21.5], [-9.24, -2.41, 21.94], [-5.55, 0.14, 22.25], [-4.27, 1.19, 22.32], [-9.05, -2.06, 23.53], [-7.73, -1.07, 23.62], [-4.02, 1.47, 23.89], [-10.37, -1.34, 24.15], [-8.79, -3.39, 24.46], [-5.86, -0.04, 24.64], [-6.79, -5.12, 7.31], [-6.83, 2.22, 7.28], [-4.1, -1.42, 7.28], [-1.02, -0.76, 7.8], [-9.42, 1.91, 7.95], [-3.75, -2.83, 8.02], [-0.81, -0.61, 9.4], [-11.46, 0.39, 9.53], [-3.49, -2.63, 9.63], [-8.12, 0.03, 10.12], [-6.54, -2.06, 10.11], [-5.39, -4.08, 10.5], [-2.46, -1.86, 11.68], [-4.12, -0.23, 12.11], [-5.69, 1.86, 12.11], [-4.34, -3.28, 12.43], [-0.76, -0.58, 12.78], [-11.42, 0.42, 12.87], [-8.43, 2.68, 14.05], [-7.11, 3.67, 14.15], [-11.16, 0.62, 14.49], [-5.39, -2.43, 14.82], [-8.16, 1.24, 14.82], [-5.43, 4.94, 15.24], [-10.06, 1.44, 16.42], [-5.75, 3.06, 16.84], [-2.98, -0.61, 16.84], [-7.61, -5.75, 17.16], [-4.03, -3.05, 17.5], [-7.07, 3.71, 17.6], [-11.7, 0.21, 18.78], [-10.38, 1.2, 18.88], [-6.81, 3.9, 19.22], [-7.03, 0.86, 19.54], [-5.45, -1.23, 19.54], [-4.37, -3.28, 19.97], [-5.71, 4.63, 21.12], [-9.14, 0.62, 21.62], [-6.32, -3.04, 21.52], [-3.34, -2.48, 21.98], [-7.45, -5.42, 22.13], [-6.12, -4.46, 22.29], [-7.33, 3.33, 23.59], [-5.89, 4.13, 23.66], [-6.0, -4.23, 23.91], [-4.09, -1.58, 24.44], [-7.23, 1.83, 24.22], [-0.44, 0.19, 24.43], [-7.42, 2.58, 46.48], [-4.65, 1.68, 46.16], [-6.61, 0.22, 45.61], [-4.3, -2.73, 45.04], [-9.16, 1.1, 44.86], [-7.04, 2.45, 43.94], [-4.28, 1.49, 43.41], [-6.42, 0.13, 42.56], [-5.91, 2.05, 42.42], [-9.33, 1.18, 41.57], [-7.29, 2.6, 41.21], [-4.82, 1.66, 40.85], [-8.08, 0.7, 39.29], [-4.03, 3.56, 38.93], [-6.07, 2.14, 38.57], [-9.17, 1.1, 37.72], [-4.24, -2.75, 37.6], [-7.51, 0.52, 36.78], [-4.79, -0.44, 36.14], [-5.87, 2.05, 35.33], [-6.45, 0.14, 35.21], [-4.44, -2.66, 34.36], [-7.84, 0.68, 34.0], [-4.27, 3.58, 33.64], [-7.54, 2.62, 32.08], [-4.57, 1.64, 31.72], [-6.63, 0.21, 31.34], [-4.3, -2.8, 30.49], [-9.08, 1.06, 30.47], [-6.9, 2.57, 29.59], [-4.11, 1.6, 28.85], [-5.28, 3.93, 27.89], [-5.86, 1.99, 28.02], [-3.7, -0.85, 27.65], [-7.36, 2.53, 26.98], [-4.95, 1.21, 26.42], [-1.98, 0.66, 46.48], [-11.18, -0.24, 46.16], [-5.52, 4.06, 45.61], [-3.21, 1.1, 45.04], [-3.72, -0.82, 44.86], [-1.6, 0.53, 43.94], [-10.82, -0.43, 43.41], [-5.33, 3.97, 42.56], [-0.47, 0.14, 42.42], [-3.89, -0.74, 41.57], [-1.85, 0.68, 41.21], [-11.35, -0.26, 40.85], [-2.64, -1.22, 39.29], [-6.21, -4.12, 38.93], [-0.63, 0.22, 38.57], [-3.73, -0.82, 37.72], [-3.15, 1.09, 37.6], [-2.07, -1.4, 36.78], [-3.7, 3.4, 36.14], [-0.43, 0.13, 35.33], [-5.36, 3.98, 35.21], [-3.35, 1.18, 34.36], [-2.4, -1.24, 34.0], [-6.45, -4.1, 33.64], [-2.1, 0.7, 32.08], [-11.1, -0.28, 31.72], [-5.5, 4.06, 31.38], [-3.17, 1.16, 30.5], [-3.76, -0.8, 30.35], [-1.6, 0.52, 29.42], [-10.84, -0.34, 28.94], [-7.6, -3.64, 27.67], [-0.42, 0.15, 27.9], [-2.81, 2.98, 26.58], [-1.83, 0.49, 26.5], [-11.35, -0.28, 26.32], [-8.51, -1.26, 46.48], [-5.74, -2.16, 46.16], [-7.7, -3.62, 45.61], [-9.74, -0.81, 45.04], [-2.63, 3.02, 44.86], [-8.13, -1.38, 43.94], [-5.37, -2.35, 43.41], [-7.51, -3.71, 42.56], [-7.0, -1.78, 42.42], [-2.8, 3.1, 41.57], [-8.38, -1.24, 41.21], [-5.91, -2.18, 40.85], [-9.17, -3.14, 39.29], [-5.12, -0.28, 38.93], [-7.16, -1.7, 38.57], [-2.64, 3.02, 37.72], [-9.68, -0.83, 37.6], [-8.6, -3.32, 36.78], [-5.88, -4.28, 36.14], [-6.96, -1.79, 35.33], [-7.54, -3.7, 35.21], [-9.88, -0.74, 34.36], [-8.93, -3.16, 34.0], [-5.36, -0.26, 33.64], [-8.63, -1.22, 32.08], [-5.66, -2.2, 31.72], [-7.7, -3.62, 31.36], [-9.72, -0.82, 30.46], [-2.62, 3.03, 30.51], [-8.07, -1.53, 29.6], [-5.42, -2.51, 28.88], [-6.3, 0.1, 28.47], [-7.08, -1.68, 27.95], [-9.46, 1.45, 26.39], [-8.54, -0.98, 26.88], [-5.91, -1.65, 26.37]], "relaxed_positions_A": [[-5.15, 0.63, 7.31], [-8.47, -3.54, 7.28], [-10.09, -1.42, 7.28], [-7.01, -0.76, 7.8], [-3.44, 1.91, 7.95], [-9.74, -2.83, 8.02], [-6.8, -0.61, 9.4], [-5.47, 0.39, 9.53], [-9.48, -2.63, 9.63], [-2.13, 0.03, 10.12], [-4.91, 3.7, 10.11], [-3.76, 1.68, 10.5], [-8.45, -1.86, 11.68], [-10.1, -0.23, 12.11], [-7.33, -3.9, 12.11], [-2.7, 2.48, 12.43], [-6.75, -0.58, 12.78], [-5.43, 0.42, 12.87], [-2.44, 2.68, 14.05], [-8.74, -2.08, 14.15], [-5.17, 0.62, 14.49], [-3.76, 3.33, 14.82], [-2.18, 1.24, 14.82], [-7.07, -0.82, 15.24], [-4.07, 1.44, 16.42], [-7.39, -2.7, 16.84], [-8.96, -0.61, 16.84], [-5.97, 0.01, 17.16], [-2.4, 2.71, 17.5], [-8.7, -2.05, 17.6], [-5.71, 0.21, 18.78], [-4.39, 1.2, 18.88], [-8.44, -1.85, 19.22], [-1.04, 0.86, 19.54], [-3.81, 4.52, 19.54], [-2.69, 2.47, 19.98], [-7.36, -0.95, 21.15], [-2.92, 0.57, 21.6], [-4.57, 2.6, 21.5], [-9.22, -2.41, 21.93], [-5.54, 0.16, 22.24], [-4.26, 1.2, 22.31], [-9.03, -2.05, 23.52], [-7.72, -1.07, 23.61], [-4.0, 1.47, 23.88], [-10.36, -1.34, 24.13], [-8.78, -3.39, 24.44], [-5.85, -0.02, 24.62], [-6.79, -5.12, 7.31], [-6.83, 2.22, 7.28], [-4.1, -1.42, 7.28], [-1.02, -0.76, 7.8], [-9.42, 1.91, 7.95], [-3.75, -2.83, 8.02], [-0.81, -0.61, 9.4], [-11.46, 0.39, 9.53], [-3.49, -2.63, 9.63], [-8.12, 0.03, 10.12], [-6.54, -2.06, 10.11], [-5.39, -4.08, 10.5], [-2.46, -1.86, 11.68], [-4.12, -0.23, 12.11], [-5.69, 1.86, 12.11], [-4.34, -3.28, 12.43], [-0.76, -0.58, 12.78], [-11.42, 0.42, 12.87], [-8.43, 2.68, 14.05], [-7.11, 3.67, 14.15], [-11.16, 0.62, 14.49], [-5.39, -2.43, 14.82], [-8.16, 1.24, 14.82], [-5.43, 4.94, 15.24], [-10.06, 1.44, 16.42], [-5.75, 3.06, 16.84], [-2.98, -0.61, 16.84], [-7.61, -5.75, 17.16], [-4.03, -3.05, 17.5], [-7.07, 3.71, 17.6], [-11.7, 0.21, 18.78], [-10.38, 1.2, 18.88], [-6.81, 3.9, 19.22], [-7.03, 0.86, 19.54], [-5.45, -1.23, 19.54], [-4.37, -3.28, 19.97], [-5.71, 4.63, 21.13], [-9.14, 0.63, 21.6], [-6.31, -3.03, 21.51], [-3.34, -2.47, 21.97], [-7.45, -5.4, 22.12], [-6.12, -4.46, 22.28], [-7.33, 3.35, 23.58], [-5.88, 4.15, 23.64], [-5.99, -4.23, 23.89], [-4.08, -1.56, 24.43], [-7.22, 1.85, 24.21], [-0.43, 0.2, 24.41], [-7.42, 2.58, 46.44], [-4.65, 1.68, 46.12], [-6.6, 0.22, 45.57], [-4.29, -2.73, 45.0], [-9.16, 1.1, 44.82], [-7.04, 2.46, 43.9], [-4.28, 1.49, 43.37], [-6.42, 0.13, 42.52], [-5.9, 2.06, 42.38], [-9.33, 1.18, 41.53], [-7.29, 2.6, 41.17], [-4.81, 1.66, 40.81], [-8.08, 0.7, 39.25], [-4.02, 3.56, 38.89], [-6.06, 2.14, 38.53], [-9.16, 1.1, 37.68], [-4.24, -2.74, 37.56], [-7.51, 0.52, 36.75], [-4.79, -0.44, 36.1], [-5.87, 2.06, 35.3], [-6.44, 0.14, 35.17], [-4.43, -2.66, 34.32], [-7.83, 0.68, 33.96], [-4.27, 3.58, 33.6], [-7.53, 2.62, 32.04], [-4.57, 1.64, 31.68], [-6.63, 0.21, 31.32], [-4.3, -2.8, 30.45], [-9.06, 1.06, 30.43], [-6.89, 2.58, 29.56], [-4.07, 1.6, 28.79], [-5.26, 3.93, 27.85], [-5.85, 1.98, 27.99], [-3.69, -0.86, 27.6], [-7.34, 2.52, 26.94], [-4.94, 1.2, 26.39], [-1.98, 0.66, 46.44], [-11.18, -0.24, 46.12], [-5.51, 4.06, 45.57], [-3.2, 1.11, 45.0], [-3.72, -0.82, 44.82], [-1.6, 0.54, 43.9], [-10.81, -0.43, 43.37], [-5.33, 3.97, 42.52], [-0.46, 0.14, 42.38], [-3.89, -0.74, 41.53], [-1.85, 0.68, 41.17], [-11.34, -0.26, 40.81], [-2.64, -1.22, 39.25], [-6.2, -4.12, 38.89], [-0.62, 0.22, 38.53], [-3.72, -0.82, 37.68], [-3.15, 1.1, 37.56], [-2.07, -1.4, 36.75], [-3.7, 3.4, 36.1], [-0.43, 0.14, 35.3], [-5.35, 3.98, 35.17], [-3.34, 1.18, 34.32], [-2.39, -1.24, 33.96], [-6.45, -4.09, 33.6], [-2.09, 0.7, 32.04], [-11.1, -0.28, 31.68], [-5.51, 4.06, 31.37], [-3.17, 1.16, 30.46], [-3.76, -0.8, 30.3], [-1.58, 0.51, 29.39], [-10.82, -0.33, 28.89], [-7.6, -3.63, 27.63], [-0.41, 0.15, 27.87], [-2.8, 2.98, 26.55], [-1.82, 0.48, 26.46], [-11.34, -0.27, 26.28], [-8.51, -1.26, 46.44], [-5.73, -2.16, 46.12], [-7.69, -3.62, 45.57], [-9.73, -0.81, 45.0], [-2.63, 3.02, 44.82], [-8.13, -1.38, 43.9], [-5.37, -2.35, 43.37], [-7.51, -3.71, 42.52], [-6.99, -1.78, 42.38], [-2.8, 3.1, 41.53], [-8.38, -1.24, 41.17], [-5.9, -2.17, 40.81], [-9.17, -3.13, 39.25], [-5.11, -0.28, 38.89], [-7.15, -1.7, 38.53], [-2.63, 3.02, 37.68], [-9.68, -0.82, 37.56], [-8.6, -3.32, 36.75], [-5.88, -4.28, 36.1], [-6.96, -1.78, 35.3], [-7.53, -3.7, 35.17], [-9.87, -0.74, 34.32], [-8.92, -3.16, 33.96], [-5.36, -0.26, 33.6], [-8.62, -1.22, 32.04], [-5.66, -2.2, 31.68], [-7.7, -3.61, 31.35], [-9.72, -0.82, 30.42], [-2.62, 3.03, 30.47], [-8.05, -1.54, 29.57], [-5.4, -2.54, 28.82], [-6.27, 0.09, 28.47], [-7.07, -1.67, 27.92], [-9.46, 1.46, 26.38], [-8.54, -0.96, 26.85], [-5.92, -1.63, 26.34]], "largest_force_eV_per_A": 0.057}, "run_times": ["structure search with the learned potential PET-MAD and D3 (204 atoms): 377 s on 16 vCPUs (Intel Xeon).", "r²SCAN+rVV10 potentials and edges of a bulk crystal in our DFT code, 2 runs (12 atoms): 6 s each on 16 vCPUs (AMD EPYC, Intel Xeon).", "HSE06 band edges of a bulk crystal in our DFT code, 2 runs (12 atoms): 11 to 13 s each on 16 vCPUs (AMD EPYC, Intel Xeon).", "r²SCAN+rVV10 relaxation of a slab in our DFT code, 5 runs (96 to 204 atoms): 62 to 674 s each on 16 vCPUs (AMD EPYC, Intel Xeon).", "r²SCAN+rVV10 single point of a slab in our DFT code, 5 runs (96 to 204 atoms): 48 to 745 s each on 16 vCPUs (AMD EPYC, Intel Xeon)."]}